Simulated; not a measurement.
{"property": "energy of slip along a plane", "host": "SiC", "host_structure": "wurtzite", "slip": "slip by 1/3[-1 2 -1 0] on (1 0 -1 0), between its closer planes", "series": ["The slip by 1/3[-1 2 -1 0] on (1 0 -1 0), between its closer planes in wurtzite crystals", "Slip in wurtzite SiC"], "definition": "It's the generalised stacking-fault energy: the excess over the perfect crystal, for each unit of area, as the crystal above a plane slips on that below. Its highest value is the unstable fault energy, and isn't a dislocation's Peierls barrier. On the straight path the atoms and the cell relax only along the normal. Its second half mirrors its first. On the free path they also relax sideways, at right angles to the vector. No atom relaxes along the vector, and the plane keeps its smallest cell, so a lower route may exist. Where the plane has unlike gaps between its layers of atoms, the curve is for one of them, which the structure shows.", "method": "r²SCAN, with plane waves and PAW, in a leaning periodic cell of 32 atoms with no vacuum, and one slip plane in its 21 Å. The learned potential PET-MAD mapped 121 shifts, up to 1.1 Å to either side of the straight path. Its lowest route gave the free path's starts. The plane waves faded out smoothly about a cutoff of 390 eV, with Gaussian smearing of 0.05 eV, and energies are taken to zero width. It was relaxed on 9×6×1 (generalised) k-points, and its energy is on 15×9×1 (generalised). The DFT code's search for lower electronic states ran on each final structure, and included magnetic ones. HSE06, PBEsol and LDA repeated the highest points as single points on r²SCAN's structures, at 390, 390 and 390 eV. The structures were scaled by 1.000 for PBEsol and 0.994 for LDA, which brings the pure host to that functional's own volume. HSE06 took the coarser mesh, and its energies add r²SCAN's change from that to the finer one. There is no spin–orbit coupling, and no vibration or temperature. Neighbours are listed out to 2.30 Å, or to 1.22 times the nearest one's distance if that is more.", "known_errors": "The energy of slip hasn't been checked against measurements. Cells half as long again moved six curves' tops by 0.3% on average. A search on a wider grid, with about four times the points, found no lower unbroken path for any of 20 curves drawn at random.", "geometry_r2SCAN": {"vector_in_the_printed_cells_ang": [-3.075, 0.0, 0.0], "its_length_ang": 3.075, "gap_between_the_atomic_planes_ang": 0.888}, "straight_path": {"highest_energy_mJ_per_m2": {"r2SCAN": 4443, "HSE06": 4743, "PBEsol": 4285, "LDA": 4424}, "agreement": "The methods agree on the sign. They span 458, or 10% of their mean size.", "its_share_of_the_vector": 0.5, "steepest_slope_r2SCAN_GPa": 68.99, "curve_r2SCAN": {"share_of_the_vector": [0.083, 0.167, 0.25, 0.333, 0.417, 0.5], "energy_mJ_per_m2": [962, 2672, 3888, 4325, 4423, 4443], "restoring_stress_GPa": [64.48, 60.44, 32.91, 7.86, 1.46, 0.0], "expansion_along_the_normal_ang": [0.08, 0.24, 0.39, 0.53, 0.61, 0.63], "gap_on_the_mesh_eV": [2.56, 1.22, 0.0, 0.0, 0.0, 0.0], "shortest_distance_across_the_plane_ang": ["Si–C 1.74", "Si–C 1.70", "Si–C 1.70", "Si–C 1.73", "Si–C 1.73", "Si–C 1.73"]}, "at_the_highest_point_r2SCAN": {"on_the_coarser_mesh_mJ_per_m2": 4446, "nearest_inequivalent_atoms": [{"element": "C", "height_ang": -3.42, "neighbours_ang": "1 Si at 1.879, 2 Si at 1.892, 1 Si at 1.897", "bader_charge_e": -2.88}, {"element": "Si", "height_ang": -3.41, "neighbours_ang": "3 C at 1.882, 1 C at 1.897", "bader_charge_e": 2.9}, {"element": "C", "height_ang": -2.52, "neighbours_ang": "1 Si at 1.844, 2 Si at 1.882, 1 Si at 1.897", "bader_charge_e": -2.91}, {"element": "Si", "height_ang": -2.51, "neighbours_ang": "1 C at 1.813, 2 C at 1.892, 1 C at 1.897", "bader_charge_e": 2.93}, {"element": "C", "height_ang": -0.81, "neighbours_ang": "1 Si at 1.734, 1 Si at 1.813, 1 Si at 1.897", "bader_charge_e": -2.54}, {"element": "Si", "height_ang": -0.79, "neighbours_ang": "1 C at 1.734, 1 C at 1.844, 1 C at 1.897", "bader_charge_e": 2.5}], "cell_ang": [[3.075, 0.0, 0.0], [0.0, 5.048, 0.0], [-1.538, 0.0, 21.935]], "atoms_ang": ["Si 0.000 2.521 0.486", "C 0.000 0.624 0.489", "Si 0.000 5.045 2.264", "C 0.000 3.148 2.261", "Si 1.538 2.521 3.149", "C 1.538 0.624 3.153", "Si 1.538 5.045 4.929", "C 1.538 3.148 4.922", "Si 0.000 2.521 5.813", "C 0.000 0.624 5.820", "Si 0.000 5.045 7.594", "C 0.000 3.148 7.584", "Si 1.538 2.521 8.490", "C 1.538 0.624 8.479", "Si 1.538 5.045 10.213", "C 1.538 3.148 10.191", "Si 1.538 2.521 11.808", "C 1.538 0.624 11.830", "Si 1.538 5.045 13.531", "C 1.538 3.148 13.542", "Si 0.000 2.521 14.428", "C 0.000 0.624 14.437", "Si 0.000 5.045 16.208", "C 0.000 3.148 16.201", "Si 1.538 2.521 17.093", "C 1.538 0.624 17.099", "Si 1.538 5.045 18.872", "C 1.538 3.148 18.868", "Si 0.000 2.521 19.757", "C 0.000 0.624 19.761", "Si 0.000 5.045 21.535", "C 0.000 3.148 21.532"]}}, "free_path": {"highest_energy_mJ_per_m2": {"r2SCAN": 3872, "HSE06": 4124, "PBEsol": 3793, "LDA": 3920}, "agreement": "The methods agree on the sign. They span 331, or 8% of their mean size.", "its_share_of_the_vector": 0.5, "curve_r2SCAN": {"share_of_the_vector": [0.083, 0.167, 0.25, 0.333, 0.417, 0.5, 0.54, 0.583, 0.667, 0.75, 0.833, 0.917], "energy_mJ_per_m2": [928, 2461, 3471, 3806, 3867, 3872, 3871, 3868, 3806, 3471, 2461, 928], "restoring_stress_GPa": [60.35, 52.01, 26.38, 5.34, 0.78, 0.0, -0.12, -0.78, -5.34, -26.38, -52.01, -60.35], "expansion_along_the_normal_ang": [0.06, 0.2, 0.33, 0.45, 0.51, 0.54, 0.53, 0.51, 0.45, 0.33, 0.2, 0.06], "move_to_the_side_ang": [0.0, 0.0, 0.0, 0.0, 0.0, 0.0, 0.0, 0.0, 0.0, 0.0, 0.0, 0.0], "gap_on_the_mesh_eV": [2.51, 1.21, 0.0, 0.0, 0.0, 0.0, 0.0, 0.0, 0.0, 0.0, 1.21, 2.51], "shortest_distance_across_the_plane_ang": ["C–Si 1.75", "C–Si 1.72", "C–Si 1.72", "C–Si 1.74", "C–Si 1.74", "C–Si 1.74", "C–Si 1.74", "C–Si 1.74", "C–Si 1.74", "C–Si 1.72", "C–Si 1.72", "C–Si 1.75"]}, "at_the_highest_point_r2SCAN": {"on_the_coarser_mesh_mJ_per_m2": 3887, "nearest_inequivalent_atoms": [{"element": "C", "height_ang": -3.37, "neighbours_ang": "1 Si at 1.876, 3 Si at 1.891", "bader_charge_e": -2.88}, {"element": "Si", "height_ang": -3.36, "neighbours_ang": "2 C at 1.887, 2 C at 1.895", "bader_charge_e": 2.89}, {"element": "Si", "height_ang": -2.46, "neighbours_ang": "1 C at 1.821, 1 C at 1.880, 2 C at 1.892", "bader_charge_e": 2.93}, {"element": "C", "height_ang": -2.46, "neighbours_ang": "1 Si at 1.857, 1 Si at 1.880, 2 Si at 1.895", "bader_charge_e": -2.9}, {"element": "C", "height_ang": -0.78, "neighbours_ang": "2 Si at 1.742, 1 Si at 1.821", "bader_charge_e": -2.65}, {"element": "Si", "height_ang": -0.76, "neighbours_ang": "2 C at 1.742, 1 C at 1.857", "bader_charge_e": 2.62}], "cell_ang": [[3.075, 0.0, 0.0], [0.0, 5.048, 0.0], [-1.538, 0.001, 21.842]], "atoms_ang": ["Si 0.000 2.524 0.538", "C 0.000 0.627 0.541", "Si 0.000 5.048 2.317", "C 0.000 3.151 2.313", "Si 1.538 2.525 3.201", "C 1.538 0.627 3.206", "Si 1.538 5.047 4.982", "C 1.538 3.151 4.974", "Si 0.000 2.527 5.864", "C 0.000 0.628 5.875", "Si 0.000 5.040 7.650", "C 0.000 3.151 7.633", "Si 1.538 2.526 8.541", "C 1.538 0.645 8.544", "Si 1.538 4.956 10.248", "C 1.538 3.216 10.226", "Si 1.538 2.432 11.784", "C 1.538 0.692 11.806", "Si 1.538 5.051 13.491", "C 1.538 3.170 13.489", "Si 0.000 2.517 14.383", "C 0.000 0.628 14.399", "Si 0.000 5.051 16.169", "C 0.000 3.152 16.158", "Si 1.538 2.523 17.050", "C 1.538 0.627 17.059", "Si 1.538 5.050 18.832", "C 1.538 3.152 18.826", "Si 0.000 2.525 19.716", "C 0.000 0.628 19.720", "Si 0.000 5.049 21.495", "C 0.000 3.152 21.491"]}}, "perfect_crystal_r2SCAN": {"space_group": "P6_3mc (186)", "unstrained_cell_to_which_the_indices_refer": {"a_ang": 3.075, "b_ang": 3.075, "c_ang": 5.048, "alpha": 90.0, "beta": 90.0, "gamma": 120.0}, "bulk_modulus_at_fixed_shape_and_sites_GPa": 227, "unstrained_gap_eV": 2.66, "atoms": [{"element": "Si", "neighbours_ang": "3 C at 1.883, 1 C at 1.897", "bader_charge_e": 2.9}, {"element": "C", "neighbours_ang": "3 Si at 1.883, 1 Si at 1.897", "bader_charge_e": -2.9}]}, "run_times": ["r²SCAN relaxation of the perfect crystal, in the DFT code (4 atoms): 8 s on 8 vCPUs (AMD EPYC).", "a search of paths of slip on the learned potential PET-MAD (20 atoms): 36 s on 16 vCPUs (Intel Xeon).", "r²SCAN single points of the perfect crystal, in the DFT code (32 atoms): 68 s on 8 vCPUs (AMD EPYC 9755).", "r²SCAN relaxations and single points along a slip, in the DFT code, 18 runs (32 atoms): 56 to 338 s each on 16 vCPUs (AMD EPYC, AMD EPYC 9755, Intel Xeon, Intel Xeon 6975P-C, Intel Xeon Platinum 8488C).", "HSE06 single points on r²SCAN's structures, in the DFT code (32 atoms): 1,125 s on 16 vCPUs (Intel Xeon Platinum 8488C).", "PBEsol search for the perfect crystal's volume, in the DFT code (4 atoms): 11 s on 8 vCPUs (Intel Xeon).", "PBEsol single points on r²SCAN's structures, in the DFT code (32 atoms): 123 s on 16 vCPUs (Intel Xeon 6975P-C).", "LDA search for the perfect crystal's volume, in the DFT code (4 atoms): 10 s on 8 vCPUs (Intel Xeon).", "LDA single points on r²SCAN's structures, in the DFT code (32 atoms): 122 s on 16 vCPUs (Intel Xeon 6975P-C)."]}